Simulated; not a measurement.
{"material": "amorphous As₅₀Te₅₀", "family": "chalcogenide glasses", "design": {"Ge": 0, "As": 50, "Sb": 0, "Si": 0, "Ga": 0, "chalcogens": {"Te": 100}}, "nominal_atomic_percent": {"As": 50, "Te": 50.0}, "method": "One small cell of this glass, which a learned potential quenched from the melt. r²SCAN-D3 in the DFT code relaxed the atoms without spin, in a cell whose volume the potential had set, and HSE06 was run on the result. A gap lies between a cell's highest filled and lowest empty levels at Γ. The gap without tail states leaves about four orbitals per hundred atoms out of each band. The formation energy is from the elements' crystals, with no correction. The quench is many orders of magnitude faster than any real melt's, and the glass has no hydrogen or pores, so a deposited film may be denser or lighter. This composition may crystallise or unmix when it is really melted. In tests r²SCAN-D3 lowered the potential's resting cells by 20 to 75 meV/atom, so the potential's structures are approximate.", "check_against_measurements": "None of these values has been checked against measurements.", "atoms_in_the_cell": {"As": 40, "Te": 40}, "shows_crystalline_order": false, "formation_energy_ev_per_atom": 0.098, "r2scan_gap_ev": 0.577, "r2scan_gap_without_tail_states_ev": 1.173, "hse06_gap_ev": 0.859, "hse06_gap_without_tail_states_ev": 1.525, "relaxation": {"converged": true, "steps": 46, "energy_change_ev": -3.417, "largest_force_left_ev_per_angstrom": 0.066}, "structure_from_the_learned_potential": {"cubic_cell_side_angstrom": 13.614, "positions_angstrom": {"As": [[8.233, 0.481, 4.502], [0.877, 13.396, 9.556], [11.011, 3.783, 0.588], [5.73, 9.562, 9.494], [5.656, 8.737, 5.691], [8.352, 11.006, 5.961], [8.111, 8.545, 5.985], [10.167, 9.693, 0.498], [11.958, 10.999, 1.642], [2.787, 7.587, 0.592], [3.932, 4.384, 7.523], [5.273, 7.698, 7.927], [4.605, 4.484, 4.194], [11.576, 7.663, 10.017], [10.875, 8.067, 7.643], [2.027, 13.099, 0.195], [8.333, 10.904, 3.477], [12.929, 0.769, 7.873], [2.045, 1.964, 9.972], [9.259, 8.038, 10.911], [10.71, 12.048, 3.529], [4.414, 0.691, 7.916], [4.477, 13.489, 0.372], [4.231, 0.905, 10.388], [4.986, 11.779, 12.219], [8.078, 6.191, 9.746], [1.008, 9.128, 1.44], [2.03, 5.938, 6.878], [11.435, 7.615, 13.502], [9.73, 0.501, 2.508], [5.644, 2.968, 10.655], [3.912, 0.181, 4.197], [13.58, 1.214, 2.335], [1.836, 5.331, 1.06], [8.62, 3.158, 1.048], [10.482, 11.059, 12.022], [2.61, 2.298, 7.398], [12.731, 9.682, 4.859], [8.012, 5.254, 13.395], [9.988, 6.024, 1.119]], "Te": [[11.786, 2.26, 9.722], [6.706, 5.447, 5.504], [8.117, 12.892, 0.837], [12.593, 7.148, 5.791], [12.868, 7.278, 2.08], [1.591, 9.819, 3.927], [4.432, 11.883, 2.433], [13.305, 10.498, 7.295], [8.927, 8.357, 3.472], [6.047, 1.693, 3.669], [2.414, 11.15, 12.053], [12.243, 3.451, 2.916], [8.943, 4.602, 3.978], [2.61, 12.297, 7.892], [11.22, 12.349, 7.835], [9.64, 5.735, 7.684], [8.217, 1.391, 12.617], [7.571, 12.853, 10.452], [8.646, 0.671, 8.35], [13.078, 4.04, 6.265], [6.135, 9.779, 13.528], [2.715, 8.263, 7.982], [1.588, 7.617, 11.862], [13.298, 4.499, 9.032], [0.551, 5.082, 12.329], [5.763, 11.301, 6.305], [3.852, 4.814, 10.107], [12.578, 9.929, 10.901], [1.214, 1.772, 12.742], [5.62, 7.903, 11.576], [11.961, 12.801, 13.358], [8.381, 9.852, 9.181], [9.407, 4.484, 11.259], [5.61, 5.568, 1.958], [4.079, 4.116, 0.209], [13.073, 13.383, 4.449], [2.399, 2.071, 3.111], [9.507, 2.43, 5.72], [6.755, 2.877, 8.259], [2.75, 6.401, 4.395]]}}, "structure_relaxed_by_dft": {"cubic_cell_side_angstrom": 13.614, "positions_angstrom": {"As": [[8.431, 0.433, 4.412], [0.393, 0.322, 8.866], [11.154, 3.923, 0.511], [5.588, 9.502, 9.597], [5.62, 9.01, 5.671], [8.501, 11.04, 6.042], [8.081, 8.589, 6.079], [10.218, 9.752, 0.571], [12.092, 10.999, 1.612], [3.02, 7.379, 0.619], [4.021, 4.661, 7.632], [5.139, 7.864, 7.801], [4.616, 4.268, 4.41], [11.563, 7.893, 9.952], [10.776, 7.966, 7.527], [1.926, 12.816, 0.327], [8.605, 11.094, 3.554], [12.357, 1.021, 7.053], [1.698, 2.365, 9.413], [9.229, 8.08, 10.783], [10.872, 12.133, 3.45], [4.378, 0.873, 7.973], [4.396, 13.172, 0.793], [4.442, 1.081, 10.458], [4.854, 11.713, 12.415], [8.15, 6.176, 9.633], [1.401, 9.075, 1.541], [1.981, 5.965, 6.964], [11.586, 7.761, 13.5], [9.825, 0.484, 2.326], [5.848, 3.131, 10.709], [4.403, 12.896, 4.446], [0.047, 1.327, 1.898], [1.76, 5.257, 1.139], [8.77, 3.161, 1.021], [10.27, 11.231, 12.152], [2.757, 2.561, 7.201], [12.908, 9.643, 4.91], [8.232, 5.324, 13.491], [10.207, 6.097, 1.171]], "Te": [[10.863, 1.479, 9.449], [6.626, 5.52, 5.602], [8.091, 13.038, 0.676], [12.64, 7.175, 5.874], [12.956, 7.557, 2.128], [1.8, 9.577, 4.206], [4.744, 11.185, 2.456], [13.397, 10.673, 7.279], [8.894, 8.464, 3.556], [6.049, 1.272, 3.828], [2.292, 11.189, 11.872], [12.637, 3.64, 2.622], [8.804, 4.825, 4.022], [2.47, 12.679, 7.713], [10.744, 11.634, 7.312], [9.963, 5.509, 7.84], [8.529, 1.598, 12.558], [6.422, 12.942, 10.563], [8.402, 0.719, 8.515], [13.036, 3.532, 6.546], [6.427, 9.789, 13.276], [2.572, 8.337, 8.021], [1.451, 7.867, 12.153], [13.406, 4.151, 9.222], [0.396, 5.225, 12.478], [5.534, 11.546, 6.475], [3.94, 4.91, 10.251], [12.312, 10.299, 10.744], [1.36, 1.602, 12.895], [5.554, 7.761, 11.56], [12.008, 12.848, 13.318], [8.195, 9.965, 9.226], [9.489, 4.627, 11.274], [5.467, 5.157, 2.092], [3.768, 3.572, 0.531], [0.15, 0.059, 4.565], [2.229, 1.478, 3.356], [9.598, 2.573, 5.411], [6.99, 3.168, 8.288], [2.898, 6.274, 4.481]]}}, "run_times": ["a learned potential's quench at 0.5 K/ps in LAMMPS, 4 melts to a run, 4 runs (400 atoms): 4,747 to 6,310 s each on 4 vCPUs (AMD EPYC).", "a learned potential's quench of 6 small cells in LAMMPS (80 atoms): 251 s on 4 vCPUs (AMD EPYC).", "r²SCAN-D3 relaxation, 6 runs (80 atoms): 173 to 575 s each on 16 vCPUs (AMD EPYC, Intel Xeon).", "r²SCAN-D3 single point, 6 runs (80 atoms): 10 to 38 s each on 16 vCPUs (AMD EPYC, Intel Xeon).", "HSE06 single point, 6 runs (80 atoms): 27 to 100 s each on 16 vCPUs (AMD EPYC, Intel Xeon)."]}